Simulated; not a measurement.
{"reaction": "WOCl4 + Si2H6 → WH(O)Cl3 + SiH3SiH2Cl", "what": "Exchange of ligands in the gas: Cl on W changes places with H on the Si of Si2H6.", "about": "One reaction of two uncharged molecules in the gas. The first is a precursor for atomic layer or chemical vapour deposition, a fragment of one or the product of its earlier exchanges, and the other a co-reactant, etchant, by-product or radical that it may meet. Such reactions run where doses overlap, and are only analogues of those on a surface. The reaction was listed by rule, so the same pair may react faster in another way, and its molecules may never have been made. Each is taken as a monomer, though some, such as BH3 and many of Al's, dimerise. Formulas show which atoms are joined, and no multiple bonds.", "method": {"program": "PySCF 2.15.1, in Gaussian basis sets with density fitting. Elements beyond Kr have scalar-relativistic core potentials, and lighter ones no relativity.", "search": "The learned potential OrbMol-v2 searched each molecule's shapes, conformers and spins. It sought the path from random guesses with the bonds half made, and by drawing the free molecules together, and followed each saddle down on both sides. Isomers of one complex are taken to interconvert freely.", "structures": "The lowest few forms of each molecule and the lowest path's saddles were relaxed in ωB97X-D3(BJ), in def2-TZVP with def2-SVP on C and H. So were that path's intermediates, and the reactants' complex and the deepest one where the potential binds them by over 34 kJ/mol, in one whole spin. That functional also gave the harmonic vibrations (by finite differences), the dipoles, the Mayer bond orders and the Hirshfeld charges, whose free atoms are spherical, spin-restricted Hartree–Fock ones.", "energies": "Single points on those structures in def2-TZVPD, with no counterpoise correction. ωB97M-V is the main method, and each molecule has the spin that is lowest in it. Open shells are unrestricted, and so is a singlet saddle, pair's complex or molecule with a partly filled d shell, where ωB97X-D3(BJ) finds that lower. Those states were tested for stability only in that functional, from which the others start. The d⁰ molecules of Cr, Ru and Os were tested too, unless a doubt says otherwise, but are taken as open shells only where all four functionals prefer that by 8 kJ/mol or more, since exact exchange favours it. Other singlet molecules are restricted and untested. r²SCAN has no exact exchange, and usually puts barriers too low. Spin–orbit coupling is left out, but for the levels of free O, OH and halogen atoms, which are from separate first-order PBE0 runs in our DFT code.", "CCSD(T)": "On restricted Hartree–Fock orbitals with a frozen core, in def2-TZVPP, plus MP2's change on going to def2-QZVPP. It isn't extrapolated to a complete basis. Transition metals' outer s and p shells, and the d shells of Ga to Br and In to I, are correlated in these valence bases with no counterpoise correction, which overbinds their saddles and complexes (by up to 26 kJ/mol, or 39%, in a few tests in MP2).", "thermal_terms": "Ideal gases at 1 bar, of rigid rotors with unscaled harmonic vibrations, each in one conformer. The entropy of modes under about 100 cm⁻¹ is damped by Grimme's formula. All the methods share these terms.", "rates": "Transition-state theory from the free reactants over each saddle, with Eckart's tunnelling. That is in series with their meeting, as hard spheres 5 Å across, and with the products' parting, by detailed balance with such a meeting (or for a single product, with its falling apart at kT/h). They're forward rates, in the limit of high pressure, with any complex in a steady state. An error of 10 kJ/mol changes one eightfold at 300 °C. The shared entropies' error can be tenfold too, and isn't in the spread."}, "known_errors": ["Against measurements on small molecules, ωB97M-V missed three of our five marks. Its reaction enthalpies are off by 7 kJ/mol on average (8%) in 27 cases with no transition metal, which passed, and by 20 (24%) in 14 with one, which missed. Its 16 rates of abstraction are off threefold on average, which passed. Its 12 other rates are off twentyfold, and their changes between like cases by 106%, which missed. The worst are its only two of transition metals: Ti(NMe2)4 with NH3 is ten million times too slow, for no known reason, and Fe(CO)4 with H2, which changes spin, 20,000 times too fast. Its 20 activation energies are off by 7 kJ/mol (42%), which missed. In that order CCSD(T), which lacks that Ti case, is off by 6%, 16%, elevenfold, eightfold and 21%. Four more cases have no calculated rate. Nearly all the rates are of silanes and germanes, and none is of Mo, W, Ru, Rh or Ir, nor of an exchange between centres, a silylation, an addition to an oxo or a transfer of O.", "In 47 random cases with a rate, most of them small, a separate search from other random starts gave one over ten times higher in 1 (2%), by 300,000 times, and over ten times lower in 2.", "DFT refines only the potential's lowest saddle for a stage, unless that fails. "], "molecules": {"WOCl4": {"spin": "singlet", "reacting_bonds": ["W–Cl 2.28 Å, order 1.10"], "charges_e": ["W +0.69"], "dipole_D": 0.46, "symmetry_number": 4}, "Si2H6": {"spin": "singlet", "reacting_bonds": ["Si–H 1.49 Å, order 0.95"], "charges_e": ["Si +0.20"], "dipole_D": 0.0, "symmetry_number": 6}, "WH(O)Cl3": {"spin": "singlet", "reacting_bonds": ["W–H 1.69 Å, order 0.91"], "charges_e": ["W +0.64"], "dipole_D": 0.66, "symmetry_number": 1}, "SiH3SiH2Cl": {"spin": "singlet", "reacting_bonds": ["Si–Cl 2.06 Å, order 1.11"], "charges_e": ["Si +0.25"], "dipole_D": 1.44, "symmetry_number": 1}}, "reaction_enthalpy_at_298_K_kJ_mol": {"ωB97M-V": -15.4, "PW6B95-D3(BJ)": -5.1, "PBE0-D3(BJ)": -7.3, "r²SCAN-D4": 1.6, "CCSD(T)": -8.0, "range": "17.0 kJ/mol, of values near zero", "signs": "too near zero to tell"}, "of_which_zero_point_kJ_mol": 3.0, "reaction_entropy_at_298_K_J_mol_K": 33.8, "ωB97M-V_reaction_free_energy_at_1_bar_kJ_mol": {"100 °C": -28.0, "200 °C": -31.2, "300 °C": -34.4, "400 °C": -37.5}, "paths": [{"whole_spin": "singlet", "tries": 216, "path": "The lowest found. A lower one may exist.", "stages": [{"saddle_between": "the reactants' complex and the products' complex, by descents in DFT", "imaginary_mode_cm-1": "139i", "enthalpy_over_the_free_reactants_at_298_K_kJ_mol": {"ωB97M-V": 72.8, "PW6B95-D3(BJ)": 67.0, "PBE0-D3(BJ)": 69.2, "r²SCAN-D4": 80.1, "CCSD(T)": 73.8, "range": "13.1 kJ/mol, 18% of their mean size", "signs": "agree"}, "of_which_zero_point_kJ_mol": 6.6, "entropy_at_298_K_J_mol_K": -162.4, "parting": ["W–Cl 2.58 Å, order 0.50", "Si–H 1.69 Å, order 0.38"], "forming": ["W–H 1.79 Å, order 0.50", "Si–Cl 2.46 Å, order 0.51"], "other_bonds_between_the_two": ["W–Si 3.12 Å, order 0.19"], "charge_on_the_first_reactants_atoms_e": -0.01, "structure_Å": "W 0.00 0.00 0.00; Cl 1.19 -0.38 -1.88; Cl -2.10 -0.11 -1.49; Cl -0.35 2.24 -0.16; Cl -0.57 -2.17 0.51; O 1.16 0.10 1.20; Si -4.26 -2.03 -0.11; H -5.20 -2.54 0.93; H -3.38 -3.13 -0.55; H -5.04 -1.51 -1.26; Si -3.00 -0.29 0.79; H -1.42 0.25 1.05; H -2.82 -0.62 2.24; H -3.60 1.06 0.70"}]}], "rates": {"°C": [100, 200, 300, 400], "log10_rate_constant_cm3_per_molecule_and_s": {"ωB97M-V": [-25.2, -22.9, -21.4, -20.3], "PW6B95-D3(BJ)": [-24.3, -22.3, -20.9, -19.9], "PBE0-D3(BJ)": [-24.7, -22.5, -21.1, -20.0], "r²SCAN-D4": [-26.2, -23.7, -22.1, -20.9], "CCSD(T)": [-25.3, -23.0, -21.5, -20.4], "range": [1.9, 1.4, 1.2, 1.0]}, "ωB97M-V_log10_chance_per_collision": [-15.6, -13.4, -12.0, -10.9], "ωB97M-V_limited_at_300_°C_by": "a saddle", "ωB97M-V_tunnelling_factor_at_the_highest_saddle": [1.0, 1.0, 1.0, 1.0]}, "doubts": ["Some of these results are doubtful; see the notes after them."], "notes_on_the_results": {"doubts": ["On the potential the singlet saddle's descent towards the reactants stops in a strained form, about 33 kJ/mol over them. The way between the two wasn't sought, so the barrier may be higher."]}, "run_times": ["search over shapes, conformers and spins, with the learned potential OrbMol-v2, 4 runs (6 to 8 atoms): 12 to 22 s each on 4 vCPUs (AMD EPYC, Intel Xeon).", "ωB97X-D3(BJ) relaxations and vibrations, and single points in four functionals, in PySCF, 2 runs (6 atoms): 228 to 356 s each on 8 vCPUs (AMD EPYC).", "ωB97X-D3(BJ) relaxations and vibrations, and single points in four functionals, in PySCF, 2 runs (8 atoms): 60 to 114 s each on 4 vCPUs (AMD EPYC, Intel Xeon).", "search for a reaction's path, with the learned potential OrbMol-v2, 2 runs (14 atoms): 355 to 407 s each on 16 vCPUs (AMD EPYC, Intel Xeon).", "ωB97X-D3(BJ) saddle search and vibrations, and single points in four functionals, in PySCF (14 atoms): 3,248 s on 16 vCPUs (AMD EPYC).", "CCSD(T) in a triple-zeta basis, and MP2 in that and a quadruple-zeta one, in PySCF (14 atoms): 6,815 s on 32 vCPUs (AMD EPYC).", "CCSD(T) in a triple-zeta basis, and MP2 in that and a quadruple-zeta one, in PySCF, 2 runs (6 atoms): 477 to 892 s each on 8 vCPUs (AMD EPYC).", "CCSD(T) in a triple-zeta basis, and MP2 in that and a quadruple-zeta one, in PySCF, 2 runs (8 atoms): 59 to 179 s each on 4 vCPUs (AMD EPYC)."]}